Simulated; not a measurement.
{"series": "Crystals of Rh and Zn", "what_changes": "the composition, and with it the structure", "about": "These values are gathered from the members' own records, and the series may have further members that aren't given here. A pair of members is compared in the methods that have both. The methods disagree on it if two put it in opposite orders, each by more than any stated margin, and it's otherwise too close to tell if one is within that margin. Signs are counted likewise. A percentage is null where the mean size is within the margin. Agreement between methods doesn't show that they're right.", "quantities": [{"quantity": "the static energy of formation from the elements, in eV an atom", "methods_and_checks": ["Plane-wave PAW DFT, with no Hubbard U or spin–orbit coupling. rev-vdW-DF2 made the structures, and the other functionals are single points on those. Each energy had a search for lower electronic states, and is extrapolated to no smearing. optB88-vdW is close kin to rev-vdW-DF2, so their agreement shows little, and RPBE has no dispersion, which leaves layered and molecular crystals strained or unbound. This sort of solid hasn't been checked against measurements here."], "members": [{"member": "RhZn in Pm-3m (221)", "rev-vdW-DF2": -0.37, "r²SCAN+rVV10": -0.433, "optB88-vdW": -0.379, "RPBE": -0.364}, {"member": "Rh2Zn11 in I-43m (217)", "rev-vdW-DF2": -0.237, "r²SCAN+rVV10": -0.274, "optB88-vdW": -0.235, "RPBE": -0.239}, {"member": "RhZn13 in C2/m (12)", "rev-vdW-DF2": -0.121, "r²SCAN+rVV10": -0.141, "optB88-vdW": -0.119, "RPBE": -0.124}], "agreement": {"margin": 0.01, "all methods": {"on_each_member's_sign": {"agree": 3, "disagree": 0}, "on_each_pair's_order": {"agree": 3, "disagree": 0}}, "r²SCAN+rVV10 against rev-vdW-DF2": {"on_each_member's_sign": {"agree": 3, "disagree": 0}, "on_each_pair's_order": {"agree": 3, "disagree": 0}, "mean_difference": -0.04, "mean_absolute_difference_as_percent_of_the_mean_size": 16.5, "mean_absolute_difference_in_changes_between_members_as_percent_of_their_mean_size": 17.3}, "optB88-vdW against rev-vdW-DF2": {"on_each_member's_sign": {"agree": 3, "disagree": 0}, "on_each_pair's_order": {"agree": 3, "disagree": 0}, "mean_difference": -0.00167, "mean_absolute_difference_as_percent_of_the_mean_size": 1.8, "mean_absolute_difference_in_changes_between_members_as_percent_of_their_mean_size": 4.4}, "RPBE against rev-vdW-DF2": {"on_each_member's_sign": {"agree": 3, "disagree": 0}, "on_each_pair's_order": {"agree": 3, "disagree": 0}, "mean_difference": 0.000333, "mean_absolute_difference_as_percent_of_the_mean_size": 1.5, "mean_absolute_difference_in_changes_between_members_as_percent_of_their_mean_size": 3.6}}}]}